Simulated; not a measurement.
{"material": "P-3m1 Sm₂O₂S(0001) on Pnma SrZnO₂(001)", "family": "junctions of semiconductors and insulators", "design": {"substrate": "SrZnO2", "film": "Sm2O2S", "fit": 1}, "method": "One abrupt interface between two stoichiometric slabs in vacuum, at 0 K, with the film strained to the substrate. Indices are on the axes of each space group's standard setting. Each crystal was relaxed beforehand in r²SCAN+rVV10 in VASP. The learned potential PET-MAD ranked its faces and endings, and with D3 chose the arrangement, and but for magnetic metals and some other magnets set the film's thinning and inner displacements and each slab's far face, which DFT holds as they are. r²SCAN+rVV10 in our DFT code (PAW, 480 eV, dipole correction) relaxed up to 6 Å on each side of the interface, and the same atoms of each slab alone, for up to three pairs of endings. The values are those of the pair with the highest work of separation less the cost of its two cuts, which is the potential's less what the bare slabs gain in DFT. Band edges are those of the unstrained bulk crystals in HSE06, plus any spin–orbit shift from r²SCAN in VASP, lined up by the atoms' potentials in each slab's middle, and followed to the interface along any field there.", "check_against_measurements": {"summary": "The valence offsets were compared with published measurements on 103 pairs, whatever face was measured, and the conduction offsets on 40, many of them derived from measured gaps. They were 0.91 and 0.93 eV off (root mean square). Half of the valence offsets were within 0.38 eV, but 19 missed by over 1 eV, and the worst by 3.9 eV. Sorted afterwards, those with a face that is said to be made neutral by a partly filled plane, or with a warning of a field, did no better than predicting no change, and those with a gap of over 6 eV were about 1.2 eV off. The work and the dipole are unchecked. About a fifth of the library was added after this comparison: most of its magnets, ordered alloys and semimetals, every crystal of over 24 atoms, and those with Pr, Nd or a noble gas.", "properties": {"valence offset": {"bar": "missed, with a mean error in a change of 0.92 eV, against a bar of 0.35 and 1.76 for predicting no change", "least_change_taken_as_resolved": "0.95 eV"}, "conduction offset": {"bar": "missed, with a mean error in a change of 0.70 eV, against a bar of 0.35 and 1.42 for predicting no change", "least_change_taken_as_resolved": "0.95 eV"}}}, "known_limit": "Where our DFT code holds a lanthanide's 4f shell in the core, it uses pslibrary's PAW files with an added f projector. That projector was set by agreement with VASP, so a repeat in VASP isn't wholly independent.", "warnings": ["The 4f electrons of Sm are held in the core, as for a trivalent atom, by pslibrary's PAW files with an added f projector that was set by agreement with VASP.", "Nothing tests how far the two crystals would react in time, or whether this interface could be grown. Other faces, endings or oxygen contents can give very different values."], "caution": "Some of these results are doubtful; see the notes after them.", "substrate": {"formula": "SrZnO2", "space_group": "Pnma", "lattice_lengths_A": [5.791, 3.333, 11.318], "face": "(001)", "cells_in_the_ending": 1, "outer_planes_before_relaxing": "O, SrZn at 1.0 Å, O₂ at 2.4 Å", "on_the_relaxed_bare_face": "each element's outermost atom lies at a depth of 0.0 Å for O, 0.7 Å for Zn and 1.0 Å for Sr", "hse06_gap_eV": 3.86, "r2scan_rvv10_gap_without_spin_orbit_coupling_eV": 2.74, "spin_orbit_coupling_included": true, "bare_ionisation_energy_eV": 6.43, "bare_electron_affinity_eV": 2.57}, "film": {"formula": "Sm2O2S", "space_group": "P-3m1", "lattice_lengths_A": [3.892, 3.892, 6.72], "face": "(0001)", "cells_in_the_ending": 1, "outer_planes_before_relaxing": "O, Sm at 0.6 Å, S at 2.5 Å", "on_the_relaxed_bare_face": "each element's outermost atom lies at a depth of 0.0 Å for O, 0.6 Å for Sm and 2.5 Å for S", "note": "The lattice lengths are the unstrained crystal's, and the bare levels the strained film's.", "hse06_gap_eV": 3.93, "r2scan_rvv10_gap_without_spin_orbit_coupling_eV": 3.23, "spin_orbit_coupling_included": true, "bare_ionisation_energy_eV": 5.96, "bare_electron_affinity_eV": 2.03}, "fit": "3 cells of Sm₂O₂S(0001) on 2 of SrZnO₂(001), with [01-10] along [010], in 38.6 Å² and 109 atoms; the film is strained by −0.8% and −1.1% in the plane and +0.7% along its normal", "values": {"valence_offset_eV": 0.4, "conduction_offset_eV": 0.48, "work_of_separation_J_per_m2": 1.47, "shortest_distance_across_A": 2.27, "interface_dipole_eV": -0.06, "alignment": "staggered (type II), with the lower conduction edge in SrZnO₂ and the higher valence edge in Sm₂O₂S"}, "standard_errors": {}, "definitions": {"valence_offset_eV": "The film's valence edge less the substrate's.", "conduction_offset_eV": "The film's conduction edge less the substrate's.", "work_of_separation_J_per_m2": "The energy to part the interface into two relaxed slabs, with the film still strained.", "shortest_distance_across_A": "The shortest distance between an atom of the substrate and one of the film.", "interface_dipole_eV": "How far joining raises the film's levels against the substrate's, from where a common vacuum level puts them."}, "search": ["the learned potential PET-MAD, with D3's dispersion, relaxed 32 placings, and has a work of separation of 1.62 J/m² for this one", "SrZnO₂ ends, before relaxing and in one cell of its face, in O, SrZn at 1.0 Å, O₂ at 2.4 Å", "Sm₂O₂S ends, before relaxing and in one cell of its face, in O, Sm at 0.6 Å, S at 2.5 Å", "the potential has no spin, and was given Y in place of Sm"], "other_endings": [], "bonding": "shortest distance across 2.27 Å (Sm–O, the film's atom first); contacts within 1.17 times their covalent radii and 0.7 Å of both atoms' shortest: Sm–O 5.2 per nm² at 2.27–2.28 Å, O–Sr 5.2 per nm² at 2.68–2.90 Å, Sm–Sr 2.6 per nm² at 3.50 Å", "structure": {"cell_A": [[-6.666, 0.0, 0.0], [-3.333, -5.791, 0.0], [0.0, 0.0, 56.0]], "symbols": "O Zn Sr O O Sr Zn O O Zn Sr O O Sr Zn O O Zn Sr O O Sr Zn O O Zn Sr O O Sr Zn O O Zn Sr O O Sr Zn O O Zn Sr O O Sr Zn O O Zn Sr O O Sr Zn O O Zn Sr O O Sr Zn O O Sm S Sm O O Sm S Sm O O Sm S Sm O O Sm S Sm O O Sm S Sm O O Sm S Sm O O Sm S Sm O O Sm S Sm O O Sm S Sm O", "substrate_atoms": 64, "positions_from_the_learned_potential_A": [[-4.17, -1.38, 7.46], [-5.83, -1.85, 8.16], [-4.17, -4.91, 8.41], [-5.83, -3.35, 9.46], [-5.83, -0.37, 9.78], [-4.17, -1.89, 10.9], [-5.83, -4.69, 11.02], [-4.16, -4.3, 12.0], [-5.83, -1.5, 12.88], [-4.17, -1.18, 13.9], [-5.83, -4.01, 13.91], [-4.17, -5.5, 15.17], [-4.17, -2.61, 15.34], [-5.83, -1.11, 16.6], [-4.17, -4.08, 16.61], [-5.83, -4.4, 17.63], [-4.17, -1.39, 18.54], [-5.83, -1.71, 19.56], [-4.17, -4.68, 19.57], [-5.83, -3.19, 20.83], [-5.83, -0.29, 21.0], [-4.17, -1.78, 22.26], [-5.83, -4.61, 22.27], [-4.17, -4.29, 23.29], [-5.83, -1.48, 24.14], [-4.21, -1.13, 25.19], [-5.83, -3.97, 25.22], [-4.13, -5.44, 26.46], [-4.31, -2.49, 26.7], [-5.84, -0.79, 27.9], [-4.32, -3.96, 28.0], [-5.87, -4.81, 28.71], [-0.83, -1.38, 7.46], [-2.5, -1.85, 8.16], [-7.5, -4.91, 8.41], [-2.5, -3.35, 9.46], [-2.5, -0.37, 9.78], [-7.5, -1.89, 10.9], [-9.16, -4.69, 11.02], [-7.5, -4.3, 12.0], [-2.5, -1.5, 12.88], [-0.83, -1.18, 13.9], [-2.5, -4.01, 13.91], [-7.5, -5.5, 15.17], [-7.5, -2.61, 15.34], [-2.5, -1.11, 16.6], [-7.5, -4.08, 16.61], [-9.17, -4.4, 17.63], [-0.83, -1.39, 18.54], [-2.5, -1.71, 19.56], [-7.5, -4.68, 19.57], [-2.5, -3.19, 20.83], [-2.5, -0.29, 21.0], [-7.5, -1.78, 22.26], [-9.17, -4.61, 22.27], [-7.5, -4.29, 23.29], [-2.5, -1.48, 24.26], [-0.78, -1.11, 25.19], [-2.51, -3.92, 25.26], [-7.56, -5.44, 26.42], [-7.37, -2.52, 26.64], [-2.46, -1.29, 27.8], [-7.39, -4.05, 27.89], [-2.5, -3.83, 28.6], [-5.71, -1.56, 48.54], [-4.6, -3.49, 47.97], [-6.82, -3.49, 46.11], [-5.71, -1.56, 44.26], [-4.6, -3.49, 43.72], [-5.71, -1.56, 41.97], [-4.6, -3.49, 41.36], [-6.82, -3.49, 39.46], [-5.71, -1.56, 37.56], [-4.6, -3.49, 36.95], [-5.71, -1.56, 35.2], [-4.59, -3.49, 34.66], [-6.89, -3.55, 32.77], [-5.69, -1.58, 31.22], [-4.56, -3.3, 30.45], [-5.71, -5.42, 48.54], [-1.27, -1.56, 47.97], [-3.49, -1.56, 46.11], [-5.71, -5.42, 44.26], [-1.27, -1.56, 43.72], [-5.71, -5.42, 41.97], [-1.26, -1.56, 41.36], [-3.49, -1.56, 39.46], [-5.71, -5.42, 37.56], [-1.27, -1.56, 36.95], [-5.71, -5.42, 35.2], [-1.28, -1.56, 34.66], [-3.42, -1.55, 32.83], [-5.72, -5.35, 30.84], [-1.16, -1.47, 30.11], [-2.38, -3.49, 48.54], [-7.93, -5.42, 47.97], [-3.49, -5.42, 46.11], [-2.38, -3.49, 44.26], [-7.93, -5.42, 43.72], [-2.38, -3.49, 41.97], [-7.93, -5.42, 41.36], [-3.49, -5.42, 39.46], [-2.38, -3.49, 37.56], [-7.93, -5.42, 36.95], [-2.38, -3.49, 35.2], [-7.93, -5.43, 34.66], [-3.52, -5.38, 32.79], [-2.39, -3.54, 30.78], [-7.98, -5.71, 30.29]], "relaxed_positions_A": [[-4.17, -1.38, 7.46], [-5.83, -1.85, 8.16], [-4.17, -4.91, 8.41], [-5.83, -3.35, 9.46], [-5.83, -0.37, 9.78], [-4.17, -1.89, 10.9], [-5.83, -4.69, 11.02], [-4.16, -4.3, 12.0], [-5.83, -1.5, 12.88], [-4.17, -1.18, 13.9], [-5.83, -4.01, 13.91], [-4.17, -5.5, 15.17], [-4.17, -2.61, 15.34], [-5.83, -1.11, 16.6], [-4.17, -4.08, 16.61], [-5.83, -4.4, 17.63], [-4.17, -1.39, 18.54], [-5.83, -1.71, 19.56], [-4.17, -4.68, 19.57], [-5.83, -3.19, 20.83], [-5.83, -0.29, 21.0], [-4.17, -1.78, 22.26], [-5.83, -4.61, 22.27], [-4.17, -4.29, 23.29], [-5.83, -1.5, 24.13], [-4.22, -1.14, 25.19], [-5.83, -3.98, 25.22], [-4.13, -5.45, 26.45], [-4.31, -2.5, 26.7], [-5.85, -0.82, 27.88], [-4.32, -3.98, 27.99], [-5.87, -4.81, 28.71], [-0.83, -1.38, 7.46], [-2.5, -1.85, 8.16], [-7.5, -4.91, 8.41], [-2.5, -3.35, 9.46], [-2.5, -0.37, 9.78], [-7.5, -1.89, 10.9], [-9.16, -4.69, 11.02], [-7.5, -4.3, 12.0], [-2.5, -1.5, 12.88], [-0.83, -1.18, 13.9], [-2.5, -4.01, 13.91], [-7.5, -5.5, 15.17], [-7.5, -2.61, 15.34], [-2.5, -1.11, 16.6], [-7.5, -4.08, 16.61], [-9.17, -4.4, 17.63], [-0.83, -1.39, 18.54], [-2.5, -1.71, 19.56], [-7.5, -4.68, 19.57], [-2.5, -3.19, 20.83], [-2.5, -0.29, 21.0], [-7.5, -1.78, 22.26], [-9.17, -4.61, 22.27], [-7.5, -4.29, 23.29], [-2.5, -1.5, 24.24], [-0.79, -1.13, 25.18], [-2.51, -3.93, 25.25], [-7.56, -5.45, 26.41], [-7.37, -2.53, 26.65], [-2.46, -1.29, 27.8], [-7.4, -4.06, 27.88], [-2.5, -3.84, 28.6], [-5.69, -1.56, 48.78], [-4.58, -3.5, 48.22], [-6.8, -3.5, 46.36], [-5.69, -1.57, 44.5], [-4.58, -3.5, 43.96], [-5.69, -1.56, 42.21], [-4.58, -3.5, 41.6], [-6.8, -3.5, 39.7], [-5.69, -1.57, 37.8], [-4.58, -3.5, 37.19], [-5.69, -1.56, 35.44], [-4.57, -3.49, 34.83], [-6.86, -3.55, 32.92], [-5.69, -1.58, 31.29], [-4.55, -3.33, 30.49], [-5.69, -5.43, 48.78], [-1.25, -1.57, 48.22], [-3.47, -1.57, 46.36], [-5.69, -5.43, 44.5], [-1.25, -1.57, 43.96], [-5.69, -5.43, 42.21], [-1.24, -1.57, 41.6], [-3.47, -1.57, 39.7], [-5.69, -5.43, 37.8], [-1.25, -1.57, 37.19], [-5.69, -5.43, 35.44], [-1.25, -1.56, 34.83], [-3.4, -1.56, 32.94], [-5.7, -5.36, 30.91], [-1.14, -1.48, 30.13], [-2.36, -3.5, 48.78], [-7.91, -5.43, 48.22], [-3.47, -5.43, 46.36], [-2.36, -3.5, 44.5], [-7.91, -5.43, 43.96], [-2.36, -3.5, 42.21], [-7.91, -5.43, 41.6], [-3.47, -5.43, 39.7], [-2.36, -3.5, 37.8], [-7.91, -5.43, 37.19], [-2.36, -3.5, 35.44], [-7.91, -5.43, 34.83], [-3.49, -5.38, 32.92], [-2.34, -3.54, 30.84], [-7.96, -5.67, 30.34]], "largest_force_eV_per_A": 0.012}, "notes_on_the_results": {"warnings": ["The slab of Sm₂O₂S carries a field, by which its levels are put 0.15 eV lower at the interface than in its middle. The values are less sure for that."]}, "run_times": ["structure search with the learned potential PET-MAD and D3 (109 atoms): 170 s on 16 vCPUs (AMD EPYC).", "r²SCAN+rVV10 potentials and edges of a bulk crystal in our DFT code, 2 runs (5 to 16 atoms): 7 to 10 s each on 16 vCPUs (AMD EPYC, Intel Xeon).", "HSE06 band edges of a bulk crystal in our DFT code (16 atoms): 8 s on 16 vCPUs (AMD EPYC).", "HSE06 band edges of a bulk crystal in our DFT code (5 atoms): 22 s on 16 vCPUs (AMD EPYC).", "r²SCAN+rVV10 relaxation of a slab in our DFT code, 3 runs (45 to 109 atoms): 82 to 656 s each on 16 vCPUs (Intel Xeon).", "r²SCAN+rVV10 single point of a slab in our DFT code, 3 runs (45 to 109 atoms): 44 to 212 s each on 16 vCPUs (Intel Xeon)."]}